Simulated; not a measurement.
{"formula": "UB12H12", "space_group": "P31c", "property": "magnetic ordering temperature, exchange couplings and magnons", "method": {"name": "r²SCAN fit to collinear orders' energies, with a classical Monte Carlo", "program": "The DFT code and UppASD 6.0.2", "known_error": "Our tests had too few crystals with such spins to give its error."}, "notes": ["The couplings are from the energies of collinear orders, with the relaxed crystal held. 9 runs were made, in cells of up to 100 atoms. The k-meshes have 24 to 48 points.", "The Curie–Weiss temperature is much rougher than an ordering temperature, and can have the wrong sign where couplings compete.", "With the same couplings, quantum spins S would have mean-field and Curie–Weiss temperatures (S + 1)/S times as large as these classical ones.", "The remaining notes are on the crystal's structure and ground state.", "A partly filled 5f shell has several states in r²SCAN, and a calculation can end in one that is up to 0.1 eV per atom above the lowest, with another gap and another ranking of the magnetic orders.", "The ground state's moments on uranium are the spins alone, without the orbital moments that spin–orbit coupling brings. The real moments on uranium, and their order, may be quite different, or they may vanish.", "r²SCAN puts the filled 5f levels of uranium too high and the empty ones too low, so the real gap may be much wider than r²SCAN's.", "With spin–orbit coupling a gap in r²SCAN is usually too narrow, so it needn't be nearer the real one than the gap without.", "r²SCAN can choose the wrong magnetic order, or give one to a crystal that really has none."], "caution": "Some of these results are doubtful; see the notes after them.", "structure": {"cell": {"a": 6.894, "c": 11.209}, "sites": [["U", "2b", "1/3", "2/3", -0.0037], ["B", "6c", 0.0668, 0.468, 0.3406], ["B", "6c", 0.1322, 0.7329, 0.3976], ["B", "6c", 0.1686, 0.5421, 0.4874], ["B", "6c", 0.211, 0.7096, 0.2495], ["H", "6c", 0.0097, 0.7881, 0.9217], ["H", "6c", 0.0538, 0.4517, 0.5732], ["H", "6c", 0.1238, 0.7415, 0.1642], ["H", "6c", 0.1229, 0.4518, 0.8155]], "relaxed_in": "r²SCAN", "starting_structure": "a guess, made by putting other elements into another crystal's structure, and relaxing or resizing it with learned potentials"}, "values": {"neel_temperature_K": null}, "ground_state": {"method": "r²SCAN", "program": "dft", "energy_above_hull_meV_per_atom": 0, "magnetic_order": "antiferromagnetic"}, "notes_on_the_results": {"notes": ["Because of the f moments of U, none of the figures below is given as a value.", "They are fitted to E = −Σ J e·e over pairs of unit vectors, so a positive J favours parallel spins. There are 2 couplings, out to 6.9 Å, which take in those of longer bonds. The fit misses the energies by 0.02 meV per spin, where those energies span 2.6 meV per spin. The spins are U 4.0 μB, by the orders' net moments. Spin–orbit coupling is left out, and the functional describes the f moments of U badly, so what follows may be far from the truth.", "The chief couplings in meV, each with the first atom's number of such neighbours and how their spins lie: U–U −0.43 (6 at 6.87 Å, opposed), +0.12 (6 at 6.89 Å, parallel).", "All of one atom's couplings add up to: U +3.29 meV. In such a sum each counts as positive where it favours this order. In the model, parallel spins lie 2.6 meV per spin above this order, with the structure held.", "In the model this order is stable against every small turn, so no spiral, canting or other order lies lower.", "In a classical Monte Carlo (UppASD) it orders at 9.8 K, against 13 K in mean field. The Curie–Weiss temperature is −7.0 K for these classical spins.", "Magnons, by UppASD's linear spin-wave theory without anisotropy: their band is 1.8 meV wide, and long waves travel at 1.1 km/s in the fastest direction and 0.74 in the slowest."]}, "run_times": {"this_property": ["r²SCAN single point, 9 runs (spin-polarised): from 22 s (50 atoms, 48 k-points) to 88 s (100 atoms, 48 k-points) on 16 vCPUs (Intel Xeon), summing to 8.1 min.", "UppASD, classical Heisenberg Monte Carlo temperature scan with the model's ground state and spin waves (2 spins and 12 couplings per cell, supercells of some thousands of spins): 22 s on 16 vCPUs (AMD EPYC).", "Together these used 2.2 vCPU-hours."]}}